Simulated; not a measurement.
{"subject": "Segregation of H to the Σ5 (210)[001] symmetric tilt boundary of Rh (fcc)", "series": ["Guests at the Σ5 (210)[001] symmetric tilt boundary of Rh (fcc), in which the guest changes", "H at the grain boundaries of Rh (fcc), in which the boundary changes", "H at the Σ5 (210)[001] symmetric tilt boundary of fcc metals, in which the host changes"], "method": "Plane-wave PAW r²SCAN, at a cutoff of 510 eV, with no spin–orbit coupling, zero-point energy or entropy. The periodic cell has 150 sites and one guest for every 0.81 nm² of the boundary, 8.5 Å from its images. Its size is fixed, and its second boundary, whose atoms are held, is 13.1 Å away. The learned potential PET-MAD proposed forms at the boundary from 62 starts. r²SCAN relaxed 7 of those forms, mostly the likeliest to be lowest. The perfect crystal, in a cell of 108 sites, was searched likewise. The starts had the guest both on sites and in holes, and an atom that it replaces goes to the perfect crystal. A guest beside a vacancy wasn't tried, and a large one may lie lower there. Relaxations ran to 0.015 eV/Å, looser than the program's default, on 5 k-points with a Gaussian smearing of 0.25 eV. Each energy is a single point on 25 k-points, at a smearing of 0.15 eV, with a search for lower electronic states, extrapolated to no smearing. In those the program solves a few k-points and interpolates to the rest, which isn't its default, and the search's trials take a coarser mesh. The other cells' meshes are about as dense. The other methods are such single points on r²SCAN's lowest structures, scaled to their own volume of Rh: PBEsol (480 eV, lengths × 0.9943) and RPBE (480 eV, lengths × 1.0142). Neighbours are an element's atoms up to 1.25 times as far as its nearest. A segregation energy is a form's energy less that of the guest's lowest form in the perfect crystal, so a negative one means that the boundary binds it. Whether the guest would dissolve or precipitate isn't tested.", "known_errors": "In our tests on 14 cases in metals, twice the area moved the lowest segregation energy by 0.04 eV on average (6% of the mean size, and at most 0.20 eV), and the change in the work of separation by 0.05 eV on average (5% of the mean size, and at most 0.39 eV). Harder searches on other potentials found a form over 0.05 eV lower, in the bulk or at the boundary, in none of 40 random cases, and on the faces in 1 of 40.", "lab_check": "This sort missed its lab check, of segregation energies in metals. Differences between guests' enthalpies in one metal were off by 0.43 eV, or 139% of their measured size. The median of three of our higher-energy boundaries stood for a polycrystal. Ours is the lowest site's energy at 0 K, while a measurement is made hot, and averages over many sites.", "clean_boundary": {"method": "r²SCAN", "crystal": "fcc", "sigma": 5, "disorientation_deg": 36.87, "energy_J_m2": 1.457, "excess_volume_A": 0.38, "work_of_separation_J_m2": 4.15, "roomiest_hole_radius_A": 2.2, "roomiest_hole_radius_in_the_bulk_A": 1.9, "repeat_in_coincidence_cells": 1, "found_by": "A search of 1,798 trials on interatomic potentials, ranked by the learned PET-MAD, varied the grains' slide, the boundary's number of atoms and its repeat, at the crystal's composition. r²SCAN relaxed the lowest candidates, and this is the lowest of those that ended soundly, or the simplest that ties with it."}, "in_the_perfect_crystal": [{"form": "interstitial", "r²SCAN": {"nearest_site_of_the_clean_cell_A": 1.9, "guest_to_neighbours_A": {"Rh": [1.94, 1.94, 1.94, 1.94, 1.94, 1.94]}, "guest_Voronoi_volume_A3": 7.3, "largest_move_of_the_host_A": 0.04, "guest_Bader_charge_e": -0.1}}, {"form": "interstitial", "r²SCAN": {"nearest_site_of_the_clean_cell_A": 1.64, "guest_to_neighbours_A": {"Rh": [1.74, 1.74, 1.74, 1.74]}, "guest_Voronoi_volume_A3": 8.3, "largest_move_of_the_host_A": 0.1, "guest_Bader_charge_e": -0.18, "above_the_lowest_eV": 0.24}}], "at_the_boundary": [{"form": "interstitial, on the plane", "such_places_per_nm2": 6.19, "r²SCAN": {"nearest_site_of_the_clean_cell_A": 1.84, "guest_to_neighbours_A": {"Rh": [1.86, 1.88, 1.99, 1.99]}, "guest_Voronoi_volume_A3": 9.8, "largest_move_of_the_host_A": 0.04, "guest_Bader_charge_e": -0.09, "segregation_energy_eV": -0.46}}, {"form": "interstitial, 0.8 Å from the plane", "such_places_per_nm2": 6.19, "r²SCAN": {"nearest_site_of_the_clean_cell_A": 1.81, "guest_to_neighbours_A": {"Rh": [1.79, 1.97, 1.97, 2.11, 2.11]}, "guest_Voronoi_volume_A3": 9.5, "largest_move_of_the_host_A": 0.03, "guest_Bader_charge_e": -0.09, "segregation_energy_eV": -0.26}}, {"form": "interstitial, 0.8 Å from the plane", "such_places_per_nm2": 6.19, "r²SCAN": {"nearest_site_of_the_clean_cell_A": 1.82, "guest_to_neighbours_A": {"Rh": [1.81, 1.96, 1.97, 2.05, 2.13]}, "guest_Voronoi_volume_A3": 9.4, "largest_move_of_the_host_A": 0.04, "guest_Bader_charge_e": -0.09, "segregation_energy_eV": -0.25}}, {"form": "interstitial, on the plane", "such_places_per_nm2": 12.38, "r²SCAN": {"nearest_site_of_the_clean_cell_A": 1.69, "guest_to_neighbours_A": {"Rh": [1.71, 1.88, 1.9]}, "guest_Voronoi_volume_A3": 9.9, "largest_move_of_the_host_A": 0.04, "guest_Bader_charge_e": -0.1, "segregation_energy_eV": -0.25}}, {"form": "interstitial, 1.5 Å from the plane", "such_places_per_nm2": 6.19, "r²SCAN": {"nearest_site_of_the_clean_cell_A": 1.67, "guest_to_neighbours_A": {"Rh": [1.78, 1.95, 1.97, 1.98, 1.99]}, "guest_Voronoi_volume_A3": 8.0, "largest_move_of_the_host_A": 0.12, "guest_Bader_charge_e": -0.12, "segregation_energy_eV": -0.22}}, {"form": "interstitial, 1.6 Å from the plane", "such_places_per_nm2": 6.19, "r²SCAN": {"nearest_site_of_the_clean_cell_A": 1.69, "guest_to_neighbours_A": {"Rh": [1.79, 1.96, 1.96, 1.97, 1.98]}, "guest_Voronoi_volume_A3": 7.9, "largest_move_of_the_host_A": 0.1, "guest_Bader_charge_e": -0.12, "segregation_energy_eV": -0.21}}], "lowest_form": {"segregation_energy_eV": {"r²SCAN": -0.46, "PBEsol": -0.47, "RPBE": -0.39}, "agreement": "The methods agree on the sign. In r²SCAN, PBEsol and RPBE the boundary binds the guest. They span 0.08 eV, or 17% of the largest."}, "cohesion": {"method": "The cell is parted at the weakest cut that was found for the clean boundary (others may be as weak) by 13 Å of vacuum, with a dipole correction, and relaxed. The change in the work of separation is the guest's energy on the faces less that in its lowest form at the boundary (Rice and Wang's measure), so a positive one strengthens it and a negative one embrittles it. This is ideal brittle parting, with no plasticity, and it matters only as far as the guest gathers there. r²SCAN relaxed 7 of the potential's forms on the faces.", "lab_check": "This sort passed its lab check, of the sign of a guest's effect on cohesion in metals. Most of those measurements are loose, and the size of the change is unchecked.", "doubts": ["Some of these results are doubtful; see the notes after them."], "with_the_guest_in_its_lowest_form_on_or_just_under_either_face": {"form": "added, 0.7 Å beyond the outermost plane of a face", "r²SCAN": {"guest_to_neighbours_A": {"Rh": [1.73, 1.78]}, "largest_move_of_the_host_A": 0.06, "guest_Bader_charge_e": -0.19, "change_in_work_function_eV": 0.07, "segregation_energy_eV": -0.89}, "change_in_work_of_separation_eV_per_guest": {"r²SCAN": -0.43, "PBEsol": -0.33, "RPBE": -0.37}, "at_this_coverage": {"r²SCAN": {"J_m2": -0.09, "percent_of_the_clean_work": -2.1}}, "agreement": "The methods agree on the sign. In r²SCAN, PBEsol and RPBE it lowers the work of separation of the boundary. They span 0.10 eV, or 23% of the largest."}, "with_the_guest_left_where_that_cut_finds_it": "the same form", "notes_on_the_results": {"doubts": ["In r²SCAN, on the faces, the cell without the guest is magnetic, which may be an artefact."]}}, "structure": {"about": "The lowest form at the boundary, relaxed in r²SCAN, in Å, from the guest outwards. The boundary is normal to z.", "cell": [[9.502, -4.249, 0.0], [0.0, 8.498, 0.0], [0.0, 0.0, 26.248]], "atoms": "H 0.00 0.00 0.00; Rh -0.01 -0.28 -1.84; Rh 0.00 -0.32 1.86; Rh 1.91 0.55 0.01; Rh -1.92 0.55 0.01; Rh -0.01 2.23 1.20; Rh 0.00 2.28 -1.18; Rh 1.91 -2.00 -1.18; Rh -1.92 -2.00 -1.18; Rh 1.91 -2.05 1.20; Rh -1.92 -2.05 1.20; Rh 1.90 1.39 2.75; Rh 1.90 1.43 -2.74; Rh -1.91 1.39 2.75; Rh -1.91 1.43 -2.74; Rh 0.00 -3.70 0.01; Rh -0.01 -2.82 -2.72; Rh -0.01 -2.87 2.74; Rh 3.80 -0.27 -1.83; Rh 1.89 -1.09 -3.62; Rh -1.90 -1.09 -3.62; Rh -3.81 -0.27 -1.83; Rh 3.80 -0.32 1.84; Rh -3.80 -0.32 1.84; Rh 1.89 -1.14 3.63; Rh -1.90 -1.14 3.63; Rh 0.00 0.59 -4.42; Rh 0.00 0.55 4.44; Rh 3.79 2.21 1.20; Rh -3.80 2.21 1.20; Rh 3.79 2.25 -1.18; Rh -3.80 2.25 -1.18; Rh -1.91 3.94 1.84; Rh -1.91 3.98 -1.82; Rh -0.01 3.11 3.64; Rh -0.01 3.16 -3.62; Rh 1.90 -4.52 -1.82; Rh 1.90 -4.56 1.84; Rh 3.80 -3.72 0.01; Rh 3.80 -2.82 -2.73; Rh 3.80 -2.87 2.75; Rh 0.00 -1.95 -5.28; Rh -0.01 -2.00 5.30; Rh 3.79 0.59 -4.41; Rh -3.81 0.59 -4.41; Rh 3.80 0.54 4.43; Rh -3.80 0.54 4.43; Rh 1.90 -3.66 -4.41; Rh 1.89 2.25 5.30; Rh -1.90 2.25 5.30; Rh 1.89 2.30 -5.28; Rh -1.90 2.30 -5.28; Rh 1.90 -3.71 4.43; Rh -3.81 3.11 3.63; Rh -3.81 4.78 0.01; Rh -3.80 3.16 -3.62; Rh 1.89 -0.26 -6.16; Rh -1.91 -0.26 -6.16; Rh 1.89 -0.31 6.18; Rh -1.91 -0.31 6.18; Rh 3.80 -1.96 -5.28; Rh -1.91 4.79 4.43; Rh -3.81 -1.96 -5.28; Rh 3.80 -2.00 5.30; Rh -1.91 4.84 -4.41; Rh -3.81 -2.00 5.30; Rh 0.00 1.43 -6.96; Rh 0.00 1.38 6.97; Rh -0.01 3.94 6.18; Rh -3.81 5.63 2.75; Rh -0.01 3.99 -6.17; Rh -3.81 5.68 -2.73; Rh 3.79 -5.34 -3.62; Rh 3.79 -5.39 3.63; Rh 1.90 -2.82 -6.95; Rh -1.91 -2.82 -6.95; Rh 1.90 -2.87 6.96; Rh -1.91 -2.87 6.96; Rh -0.01 -1.12 -7.83; Rh 0.00 -1.18 7.85; Rh 3.79 1.43 -6.95; Rh 3.80 1.38 6.96; Rh -3.80 1.43 -6.95; Rh -3.80 1.38 6.97; Rh -3.81 3.94 6.18; Rh -3.81 3.99 -6.16; Rh 3.80 -4.51 -6.16; Rh 3.80 -4.56 6.18; Rh 1.90 3.08 7.85; Rh -1.91 3.07 7.85; Rh 1.89 3.13 -7.83; Rh -1.91 3.13 -7.83; Rh 3.80 -1.12 -7.83; Rh -3.81 -1.12 -7.83; Rh 3.80 -1.18 7.85; Rh -3.81 -1.18 7.85; Rh 1.90 0.58 -8.70; Rh -1.91 0.58 -8.70; Rh 1.90 0.53 8.72; Rh -1.91 0.53 8.72; Rh -0.01 -3.67 -8.70; Rh -0.01 -3.72 8.72; Rh -0.01 2.27 -9.50; Rh 0.00 2.21 9.51; Rh 1.90 -1.98 -9.50; Rh -1.91 -1.98 -9.50; Rh 1.90 -2.04 9.51; Rh -1.91 -2.04 9.51; Rh 3.79 -3.67 -8.70; Rh 3.80 -3.72 8.72; Rh -0.01 -0.26 -10.38; Rh 0.00 -0.31 10.40; Rh 3.80 2.27 -9.50; Rh 3.80 2.21 9.51; Rh -3.81 2.21 9.51; Rh -3.81 2.27 -9.50; Rh -3.81 4.78 8.72; Rh -3.81 4.83 -8.70; Rh 3.80 -0.26 -10.38; Rh -3.81 -0.26 -10.38; Rh 3.80 -0.31 10.40; Rh -3.81 -0.31 10.40; Rh -1.91 3.94 10.40; Rh -1.91 3.99 -10.38; Rh 1.90 -4.51 -10.38; Rh 1.90 -4.56 10.40; Rh 1.90 1.44 -11.29; Rh -1.91 1.44 -11.29; Rh 1.90 1.39 11.30; Rh -1.91 1.39 11.30; Rh -0.01 -2.81 -11.29; Rh -0.01 -2.86 11.30; Rh 1.89 -1.08 -11.93; Rh -1.91 -1.08 -11.93; Rh 1.89 -1.15 11.95; Rh -1.91 -1.15 11.95; Rh 3.79 -2.81 -11.29; Rh 3.79 -2.86 11.30; Rh -0.01 3.17 -11.93; Rh -0.01 3.10 11.95; Rh -3.81 3.17 -11.93; Rh -3.81 3.10 11.95; Rh -0.01 0.58 -13.11; Rh -3.81 5.63 11.30; Rh -3.81 5.69 -11.29; Rh 3.79 -5.33 -11.93; Rh 3.79 -5.40 11.95; Rh 3.79 0.58 -13.11; Rh -3.81 0.58 -13.11; Rh 1.89 -3.67 -13.11; Rh -1.91 4.83 -13.11"}, "run_times": ["relaxations with the learned potential PET-MAD, which propose the guest's sites, 3 runs (108 to 150 atoms): 84 to 333 s each on 16 vCPUs (AMD EPYC).", "r²SCAN relaxation, 4 runs (108 to 109 atoms): 135 to 240 s each on 8 vCPUs (AMD EPYC).", "r²SCAN single point, with a search for lower electronic states, in the DFT code, 9 runs (108 to 151 atoms): 35 to 423 s each on one H200.", "r²SCAN single point, with a search for lower electronic states, in the DFT code, 4 runs (109 to 151 atoms): 37 to 65 s each on one H100.", "PBEsol stresses of the perfect crystal, for its lattice, in the DFT code (1 atoms): 6 s on 16 vCPUs (AMD EPYC).", "PBEsol single point, with a search for lower electronic states, in the DFT code, 5 runs (108 to 151 atoms): 25 to 53 s each on one H100.", "RPBE stresses of the perfect crystal, for its lattice, in the DFT code (1 atoms): 5 s on 16 vCPUs (AMD EPYC).", "RPBE single point, with a search for lower electronic states, in the DFT code, 3 runs (108 to 151 atoms): 22 to 35 s each on one H200.", "r²SCAN relaxation, 10 runs (150 to 151 atoms): 11 to 68 s each on one H200.", "r²SCAN relaxation, 8 runs (150 to 151 atoms): 11 to 73 s each on one H100.", "RPBE single point, with a search for lower electronic states, in the DFT code, 3 runs (150 to 151 atoms): 34 to 56 s each on one H100.", "PBEsol single point, with a search for lower electronic states, in the DFT code (151 atoms): 48 s on one H200."]}